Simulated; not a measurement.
{"material": "Pm-3m SrMg(110) on I-42d ZnGeAs₂(101)", "family": "metals on semiconductors and insulators", "design": {"substrate": "ZnGeAs2", "film": "SrMg", "fit": 1}, "method": "One abrupt interface between two stoichiometric slabs in vacuum, at 0 K, with the film strained to the substrate. Indices are on the axes of each space group's standard setting. Each crystal was relaxed beforehand in r²SCAN+rVV10 in VASP. The learned potential PET-MAD ranked its faces and endings, and with D3 chose the arrangement, and but for magnetic metals and some other magnets set the film's thinning and inner displacements and each slab's far face, which DFT holds as they are. r²SCAN+rVV10 in our DFT code (PAW, 480 eV, dipole correction) relaxed up to 6 Å on each side of the interface, and the same atoms of each slab alone, for up to three pairs of endings. The values are those of the pair with the highest work of separation less the cost of its two cuts, which is the potential's less what the bare slabs gain in DFT. Band edges are those of the unstrained bulk crystals in HSE06, plus any spin–orbit shift from r²SCAN in VASP, lined up by the atoms' potentials in each slab's middle, and followed to the interface along any field there.", "check_against_measurements": {"summary": "The barriers were compared with published measurements on 249 pairs, whatever face was measured and with a pair's two barriers related by its measured gap, and were 0.45 eV off for electrons and 0.53 for holes (root mean square), with the largest misses on wide gaps. Their differences between two substrates under one metal beat predicting none, though for electrons only narrowly without the gaps of over 5 eV, but those between two metals on one substrate didn't: they were 0.44 eV off against 0.38, though 70% of those measured at 0.2 eV or more had the right sign. The works were compared with those of 62 pairs, mostly from liquid drops on ceramics or glass and then raised by 28% (the median by which the solid metals' calculated surface energies exceed their liquids' measured surface tensions), and were 0.76 J/m² too high on average, most of all on nitrides, SiC and diamond, and their differences were worse than predicting none (1.04 against 0.54 J/m²). The dipole is unchecked. Where two metals' barriers were calculated to differ by 0.65 eV or more, the measured difference was typically a third of that, so a ranking of metals is the calculation's, and may not hold in real contacts. The 25 electron barriers that were calculated at 0.6 eV or less, with 1.5 eV or more for holes, were 0.5 eV too low on average. About a fifth of the library was added after this comparison: most of its magnets, ordered alloys and semimetals, every crystal of over 24 atoms, and those with Pr, Nd or a noble gas. Eleven electron barriers with those metals, seven of them Cr's, were then 0.77 eV off, or 0.43 without Cr on BN, which was 2.2 eV too low. Three more were stopped unfinished.", "properties": {"electron barrier": {"bar": "missed, with an error in a change of substrate of 0.63 eV, against a bar of 0.40 and 1.31 for predicting no change", "least_change_taken_as_resolved": "0.65 eV"}, "hole barrier": {"bar": "missed, with an error in a change of substrate of 0.80 eV, against a bar of 0.40 and 1.71 for predicting no change", "least_change_taken_as_resolved": "0.8 eV"}}, "failed": {"a barrier's change between two metals on one substrate": "an error of 0.44 eV, against a bar of 0.40 and 0.38 for predicting no change", "work of separation": "an error in a change of 1.04 J/m², against a bar of 0.45 and 0.54 for predicting no change"}}, "known_limit": "Against measurements of liquid metals on crystals with a gap, this method's works of separation did worse than predicting no change. They are those of ideal, clean faces, and can be many times the measured ones, above all on diamond, SiC and nitrides. Our DFT code often warns that a k-mesh, which is shifted off Γ, lacks the crystal's symmetry. For 107 bulk crystals with that warning, the HSE06 gaps were within 0.1 eV of VASP's. Its effect on the slabs is untested.", "warnings": ["Nothing tests how far the two crystals would react in time, or whether this interface could be grown. Other faces, endings or oxygen contents can give very different values."], "caution": "Some of these results are doubtful; see the notes after them.", "substrate": {"formula": "ZnGeAs2", "space_group": "I-42d", "lattice_lengths_A": [5.655, 5.655, 11.166], "face": "(101)", "cells_in_the_ending": 2, "outer_planes_before_relaxing": "Zn, As at 0.6 Å, Zn at 1.3 Å, As₂ at 1.9 Å", "on_the_relaxed_bare_face": "each element's outermost atom lies at a depth of 0.0 Å for As, 0.5 Å for Zn and 2.1 Å for Ge", "hse06_gap_eV": 1.02, "r2scan_rvv10_gap_without_spin_orbit_coupling_eV": 0.65, "spin_orbit_coupling_included": true, "bare_ionisation_energy_eV": 4.98, "bare_electron_affinity_eV": 3.95}, "film": {"formula": "SrMg", "space_group": "Pm-3m", "lattice_lengths_A": [4.179, 4.179, 4.179], "face": "(110)", "cells_in_the_ending": 1, "outer_planes_before_relaxing": "SrMg, SrMg at 3.0 Å", "on_the_relaxed_bare_face": "each element's outermost atom lies at a depth of 0.0 Å for Sr and 0.6 Å for Mg", "note": "The lattice lengths are the unstrained crystal's, and the bare levels the strained film's.", "bare_work_function_eV": 2.93}, "fit": "3 cells of SrMg(110) on 2 of ZnGeAs₂(101), with [1-10] along [010], in 70.8 Å² and 104 atoms; the film is strained by −0.2% and −4.3% in the plane and +0.3% along its normal", "values": {"electron_barrier_eV": 0.35, "hole_barrier_eV": 0.68, "work_of_separation_J_per_m2": 1.62, "shortest_distance_across_A": 2.72, "interface_dipole_eV": -1.37}, "standard_errors": {}, "definitions": {"electron_barrier_eV": "The substrate's conduction edge less the Fermi level.", "hole_barrier_eV": "The Fermi level less the substrate's valence edge.", "work_of_separation_J_per_m2": "The energy to part the interface into two relaxed slabs, with the film still strained.", "shortest_distance_across_A": "The shortest distance between an atom of the substrate and one of the film.", "interface_dipole_eV": "How far joining raises the film's levels against the substrate's, from where a common vacuum level puts them."}, "search": ["the learned potential PET-MAD, with D3's dispersion, relaxed 32 placings, and has a work of separation of 1.66 J/m² for this one", "ZnGeAs₂(101) is made neutral by a partly filled outer plane, and ends, before relaxing and in 2 cells of its face, in Zn, As at 0.6 Å, Zn at 1.3 Å, As₂ at 1.9 Å", "SrMg ends, before relaxing and in one cell of its face, in SrMg, SrMg at 3.0 Å"], "other_endings": [], "bonding": "shortest distance across 2.72 Å (Mg–As, the film's atom first); contacts within 1.17 times their covalent radii and 0.7 Å of both atoms' shortest: Mg–As 2.8 per nm² at 2.72–2.77 Å, Mg–Zn 2.8 per nm² at 2.77–2.87 Å, Sr–As 8.5 per nm² at 2.95–3.26 Å, Sr–Zn 5.7 per nm² at 3.05–3.40 Å, Sr–Ge 4.2 per nm² at 3.07–3.49 Å", "structure": {"cell_A": [[5.655, 0.0, 0.0], [0.0, 12.516, 0.0], [0.0, 0.0, 50.4]], "symbols": "Zn As Zn As As Ge Ge As As Ge Ge As As Zn Zn As As Zn Zn As As Ge Ge As As Ge Ge As As Zn Zn As As Zn Zn As As Ge Ge As As Ge Ge As As Zn Zn As As Zn Zn As As Ge Ge As As Ge Ge As As Zn Zn As As Zn Zn As As Ge Ge As As Ge Ge As As Zn As Zn Sr Mg Sr Mg Sr Mg Sr Mg Sr Mg Sr Mg Sr Mg Sr Mg Sr Mg Sr Mg Sr Mg Sr Mg", "substrate_atoms": 80, "positions_from_the_learned_potential_A": [[0.07, 0.33, 7.94], [1.78, 1.78, 7.42], [0.45, 3.4, 8.65], [4.09, 11.47, 8.87], [1.59, 5.56, 8.78], [2.82, 0.98, 9.47], [0.31, 7.19, 9.98], [1.46, 9.24, 9.89], [4.26, 2.87, 10.14], [5.64, 11.01, 10.74], [2.86, 4.76, 10.72], [1.41, 0.39, 11.4], [4.17, 6.7, 11.45], [0.03, 2.29, 12.03], [2.75, 8.64, 11.95], [4.24, 10.44, 12.66], [1.43, 4.19, 12.64], [2.83, 12.32, 13.28], [0.0, 6.06, 13.28], [4.24, 1.69, 13.91], [1.41, 7.95, 13.91], [2.83, 3.57, 14.54], [0.0, 9.83, 14.54], [1.41, 11.72, 15.17], [4.24, 5.46, 15.17], [0.0, 1.08, 15.8], [2.83, 7.34, 15.8], [1.41, 2.97, 16.43], [4.24, 9.22, 16.43], [0.0, 4.85, 17.06], [2.83, 11.11, 17.06], [4.24, 0.48, 17.69], [1.42, 6.74, 17.69], [2.83, 2.36, 18.32], [0.0, 8.62, 18.32], [4.24, 4.25, 18.96], [1.41, 10.5, 18.96], [2.83, 6.13, 19.59], [0.0, 12.39, 19.59], [1.41, 1.75, 20.22], [4.24, 8.01, 20.22], [0.0, 3.64, 20.85], [2.83, 9.9, 20.85], [1.41, 5.52, 21.47], [4.24, 11.78, 21.47], [0.0, 7.41, 22.11], [2.83, 1.15, 22.11], [4.24, 3.03, 22.74], [1.42, 9.29, 22.74], [2.83, 4.92, 23.37], [0.0, 11.17, 23.37], [4.24, 6.8, 24.0], [1.41, 0.54, 24.0], [2.83, 8.68, 24.63], [0.0, 2.43, 24.63], [1.41, 4.31, 25.26], [4.24, 10.57, 25.26], [0.0, 6.19, 25.89], [2.83, 12.45, 25.89], [1.41, 8.08, 26.52], [4.24, 1.82, 26.52], [0.0, 9.96, 27.12], [2.83, 3.69, 27.14], [4.25, 5.57, 27.8], [1.37, 11.86, 27.75], [2.83, 7.44, 28.4], [0.03, 1.27, 28.41], [4.19, 9.37, 28.98], [1.49, 3.09, 29.09], [2.78, 11.27, 29.63], [0.01, 4.91, 29.68], [1.39, 6.87, 30.32], [4.2, 0.64, 30.28], [5.63, 8.86, 30.85], [2.64, 2.32, 31.16], [1.39, 10.69, 31.58], [4.38, 4.19, 31.72], [3.3, 6.42, 31.74], [4.51, 8.19, 32.91], [4.95, 12.17, 32.33], [4.62, 4.23, 42.98], [1.8, 6.31, 42.56], [1.8, 4.22, 39.81], [4.64, 6.31, 40.05], [4.64, 4.19, 37.2], [1.79, 6.01, 36.44], [1.51, 4.27, 33.23], [4.4, 5.91, 34.4], [4.62, 8.4, 42.98], [1.8, 10.48, 42.56], [1.8, 8.39, 39.81], [4.64, 10.48, 40.05], [4.62, 8.31, 37.01], [1.83, 10.54, 36.63], [1.7, 8.43, 33.83], [4.56, 10.53, 34.4], [4.62, 0.05, 42.98], [1.8, 2.14, 42.56], [1.8, 0.05, 39.81], [4.64, 2.14, 40.05], [4.66, 0.16, 36.97], [1.82, 2.41, 36.44], [1.96, 0.24, 33.71], [4.55, 2.43, 34.27]], "relaxed_positions_A": [[0.07, 0.33, 7.94], [1.78, 1.78, 7.42], [0.45, 3.4, 8.65], [4.09, 11.47, 8.87], [1.59, 5.56, 8.78], [2.82, 0.98, 9.47], [0.31, 7.19, 9.98], [1.46, 9.24, 9.89], [4.26, 2.87, 10.14], [5.64, 11.01, 10.74], [2.86, 4.76, 10.72], [1.41, 0.39, 11.4], [4.17, 6.7, 11.45], [0.03, 2.29, 12.03], [2.75, 8.64, 11.95], [4.24, 10.44, 12.66], [1.43, 4.19, 12.64], [2.83, 12.32, 13.28], [0.0, 6.06, 13.28], [4.24, 1.69, 13.91], [1.41, 7.95, 13.91], [2.83, 3.57, 14.54], [0.0, 9.83, 14.54], [1.41, 11.72, 15.17], [4.24, 5.46, 15.17], [0.0, 1.08, 15.8], [2.83, 7.34, 15.8], [1.41, 2.97, 16.43], [4.24, 9.22, 16.43], [0.0, 4.85, 17.06], [2.83, 11.11, 17.06], [4.24, 0.48, 17.69], [1.42, 6.74, 17.69], [2.83, 2.36, 18.32], [0.0, 8.62, 18.32], [4.24, 4.25, 18.96], [1.41, 10.5, 18.96], [2.83, 6.13, 19.59], [0.0, 12.39, 19.59], [1.41, 1.75, 20.22], [4.24, 8.01, 20.22], [0.0, 3.64, 20.85], [2.83, 9.9, 20.85], [1.41, 5.52, 21.47], [4.24, 11.78, 21.47], [0.0, 7.41, 22.11], [2.83, 1.15, 22.11], [4.24, 3.03, 22.74], [1.42, 9.29, 22.74], [2.83, 4.92, 23.37], [0.0, 11.17, 23.37], [4.24, 6.8, 24.0], [1.41, 0.54, 24.0], [2.83, 8.68, 24.63], [0.0, 2.43, 24.63], [1.41, 4.31, 25.26], [4.24, 10.57, 25.26], [0.0, 6.19, 25.89], [2.83, 12.45, 25.89], [1.41, 8.08, 26.52], [4.24, 1.82, 26.52], [0.01, 9.97, 27.12], [2.84, 3.71, 27.15], [4.27, 5.58, 27.81], [1.39, 11.86, 27.75], [2.84, 7.45, 28.4], [0.04, 1.28, 28.4], [4.2, 9.38, 28.98], [1.49, 3.11, 29.1], [2.78, 11.27, 29.65], [0.01, 4.93, 29.72], [1.42, 6.88, 30.33], [4.17, 0.66, 30.23], [5.65, 8.87, 30.84], [2.61, 2.29, 31.15], [1.34, 10.77, 31.57], [4.39, 4.16, 31.74], [3.27, 6.37, 31.81], [4.48, 8.24, 32.86], [4.98, 12.31, 32.33], [4.63, 4.21, 43.07], [1.8, 6.29, 42.65], [1.81, 4.2, 39.9], [4.65, 6.29, 40.14], [4.63, 4.16, 37.23], [1.77, 6.02, 36.37], [1.54, 4.17, 33.34], [4.46, 5.99, 34.4], [4.63, 8.38, 43.07], [1.8, 10.46, 42.65], [1.81, 8.38, 39.9], [4.65, 10.46, 40.14], [4.63, 8.33, 37.09], [1.83, 10.49, 36.65], [1.68, 8.44, 33.8], [4.6, 10.53, 34.41], [4.63, 0.04, 43.07], [1.8, 2.12, 42.65], [1.81, 0.03, 39.9], [4.65, 2.12, 40.14], [4.66, 0.08, 37.08], [1.82, 2.35, 36.49], [1.95, 0.16, 33.83], [4.62, 2.24, 34.28]], "largest_force_eV_per_A": 0.027}, "notes_on_the_results": {"warnings": ["ZnGeAs₂'s bare levels, and so the dipole, are those of its partly filled plane, and may be far from a real surface's. So may the line-up, where the crystals hardly bond.", "The joined cell has rearranged, moving an atom of Zn in ZnGeAs₂ by 3.3 Å, and another search could end elsewhere.", "In the joined cell, through much of the slab of SrMg, some distances between neighbours have changed by about 0.5 Å beyond any strain, so it may no longer have the structure that is named."]}, "run_times": ["structure search with the learned potential PET-MAD and D3 (104 atoms): 203 s on 16 vCPUs (AMD EPYC).", "r²SCAN+rVV10 potentials and edges of a bulk crystal in our DFT code (8 atoms): 7 s on 16 vCPUs (Intel Xeon).", "HSE06 band edges of a bulk crystal in our DFT code (8 atoms): 28 s on 16 vCPUs (Intel Xeon).", "r²SCAN+rVV10 relaxation of a slab in our DFT code, 2 runs (80 to 104 atoms): 164 to 611 s each on 16 vCPUs (Intel Xeon).", "r²SCAN+rVV10 single point of a slab in our DFT code, 2 runs (80 to 104 atoms): 319 to 1,167 s each on 16 vCPUs (Intel Xeon).", "r²SCAN+rVV10 relaxation of a slab in our DFT code (24 atoms): 48 s on 16 vCPUs (Intel Xeon).", "r²SCAN+rVV10 single point of a slab in our DFT code (24 atoms): 41 s on 16 vCPUs (AMD EPYC)."]}